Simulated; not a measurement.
{"formula": "Y2O2(SeO4)", "space_group": "I4_1/acd", "property": "elastic stiffness", "method": {"name": "r²SCAN, from the stresses under strains of about 1% with the atoms relaxed, at 0 K", "program": "dft", "known_error": "In our tests of r²SCAN on semiconductors and insulators without moments, the bulk modulus was typically 6% from the measured one (167 crystals), and the shear modulus 4%, mostly too high (57)."}, "notes": ["The constants are the independent ones, in Voigt's notation, with x along a and y in the plane of a and b.", "The first three moduli are a polycrystal's, as Hill's means of Reuss's and Voigt's bounds, and they give the sound speeds and the Debye temperature. The hydrostatic bulk modulus is a single crystal's, in the limit of zero pressure. The minimum conductivity is Cahill's estimate of what vibrations alone would carry in the same solid fully disordered, at high temperature, and isn't the crystal's.", "An elastically stable crystal can still have unstable vibrations.", "The remaining notes are on the crystal's structure and ground state.", "The gap in r²SCAN is typically 20 to 30% too narrow, by our tests."], "values": {"bulk_modulus_GPa": 126, "shear_modulus_GPa": 58.7, "young_modulus_GPa": 152, "poisson_ratio": 0.3, "elastically_stable": true, "elastic_constants_GPa": {"C11": 209, "C12": 78.2, "C13": 81.4, "C33": 241, "C44": 47.2, "C66": 64.8}, "density_g_per_cm3": 5.16, "hydrostatic_bulk_modulus_GPa": 126, "bulk_modulus_bounds_GPa": [126, 127], "shear_modulus_bounds_GPa": [57.7, 59.7], "universal_anisotropy_index": 0.18, "bulk_over_shear_modulus": 2.15, "young_moduli_along_x_y_z_GPa": [167, 167, 195], "linear_compressibilities_along_x_y_z_per_TPa": [2.85, 2.85, 2.22], "longitudinal_sound_speed_km_per_s": 6.3, "transverse_sound_speed_km_per_s": 3.37, "mean_sound_speed_km_per_s": 3.77, "debye_temperature_K": 482, "minimum_lattice_thermal_conductivity_W_per_m_K": 1.3}, "structure": {"origin_choice": 2, "cell": {"a": 5.54, "c": 29.59}, "sites": [["Y", "16d", 0, 0.25, 0.0375], ["Se", "8a", 0, 0.25, 0.375], ["O", "16e", 0.2403, 0, 0.25], ["O", "32g", 0.1598, 0.0877, 0.8387]], "relaxed_in": "r²SCAN", "starting_structure": "a guess, made by putting other elements into another crystal's structure, and relaxing or resizing it with learned potentials"}, "ground_state": {"method": "r²SCAN", "program": "dft", "energy_above_hull_meV_per_atom": 0, "magnetic_order": "none"}, "run_times": {"this_property": ["r²SCAN relaxation in a fixed cell for the elastic constants, 5 runs (36 atoms, 49 k-points): from 8 s (2 steps) to 31 s (5 steps) on 16 vCPUs, summing to 1.9 min."]}}